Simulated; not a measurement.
{"material": "amorphous Mg₅₄Al₃₆Si₁₀ oxide", "family": "silicate, aluminate and oxynitride glasses", "design": {"Al": 36, "Mg": 54, "Sr": 0, "La": 0, "Y": 0, "Sc": 0, "Ta": 0, "Ti": 0, "nitrogen": 0}, "nominal_atomic_percent": {"Mg": 23.68, "Al": 15.79, "Si": 4.39, "O": 56.14}, "method": "One small cell of this glass, which a learned potential quenched from the melt. r²SCAN in the DFT code relaxed the atoms without spin, in a cell whose volume the potential had set, and HSE06 was run on the result. A gap lies between a cell's highest filled and lowest empty levels at Γ, so tail and defect states count. The formation energy is from the elements' crystals and O₂ and N₂ molecules, with no correction. The quench is many orders of magnitude faster than any real melt's, and the glass has no hydrogen or pores, so a deposited film may be denser or lighter. This composition may crystallise or unmix when it is really melted.", "check_against_measurements": "None of these values has been checked against measurements.", "atoms_in_the_cell": {"Al": 12, "Mg": 18, "O": 44, "Si": 4}, "shows_crystalline_order": false, "formation_energy_ev_per_atom": -2.949, "r2scan_gap_ev": 4.019, "hse06_gap_ev": 5.089, "relaxation": {"converged": true, "steps": 5, "energy_change_ev": -0.061, "largest_force_left_ev_per_angstrom": 0.021}, "structure_from_the_learned_potential": {"cubic_cell_side_angstrom": 9.729, "positions_angstrom": {"Al": [[5.302, 3.272, 4.814], [8.735, 7.121, 9.281], [1.473, 6.953, 0.522], [3.118, 8.557, 2.519], [1.23, 7.602, 6.906], [5.96, 0.547, 6.075], [7.073, 5.513, 3.642], [9.584, 4.605, 5.079], [6.638, 8.901, 8.678], [8.599, 9.506, 1.656], [5.771, 9.292, 1.391], [8.061, 4.636, 7.826]], "Mg": [[1.348, 9.518, 9.191], [6.116, 8.492, 4.041], [8.318, 1.961, 0.016], [3.275, 5.544, 3.785], [5.771, 3.693, 1.859], [5.264, 3.242, 7.93], [2.581, 4.47, 1.127], [0.739, 6.503, 3.468], [1.231, 1.277, 2.148], [8.062, 7.327, 6.083], [5.115, 6.525, 1.301], [3.976, 8.719, 8.296], [2.163, 1.2, 6.994], [9.248, 9.643, 5.013], [2.56, 3.97, 6.022], [5.453, 5.869, 6.334], [8.107, 2.34, 3.416], [8.676, 4.938, 1.494]], "O": [[4.362, 6.88, 7.575], [2.838, 5.997, 9.541], [2.984, 1.967, 5.416], [1.501, 4.795, 4.508], [1.17, 3.067, 7.063], [4.661, 2.263, 3.498], [5.512, 8.086, 0.044], [7.331, 9.354, 5.477], [7.249, 0.263, 0.198], [8.437, 2.842, 7.936], [0.078, 0.806, 6.7], [5.533, 9.691, 7.63], [6.388, 4.742, 7.555], [5.783, 2.284, 6.188], [9.032, 7.828, 1.153], [9.345, 0.708, 3.165], [8.843, 5.41, 6.452], [0.165, 7.832, 5.514], [4.147, 4.99, 2.126], [4.349, 4.692, 5.175], [7.94, 3.057, 1.582], [0.072, 0.745, 0.598], [0.644, 7.527, 8.704], [8.828, 5.414, 3.666], [9.013, 2.9, 5.23], [4.734, 0.021, 4.87], [2.468, 7.272, 3.458], [2.249, 8.954, 7.349], [6.689, 3.808, 3.905], [2.472, 2.527, 1.233], [7.759, 7.788, 8.001], [6.547, 6.688, 4.852], [8.591, 5.392, 9.308], [0.947, 5.627, 1.564], [2.638, 0.382, 3.284], [4.394, 0.602, 1.258], [3.611, 4.236, 7.735], [2.01, 6.039, 6.93], [3.01, 1.08, 8.835], [2.26, 8.469, 0.955], [7.062, 9.394, 2.59], [4.926, 2.862, 0.128], [4.832, 8.104, 2.521], [6.761, 5.655, 1.931]], "Si": [[3.237, 5.777, 7.963], [9.494, 2.381, 6.743], [3.721, 1.156, 4.23], [3.706, 1.797, 0.416]]}}, "structure_relaxed_by_dft": {"cubic_cell_side_angstrom": 9.729, "positions_angstrom": {"Al": [[5.302, 3.265, 4.795], [8.746, 7.146, 9.282], [1.497, 6.929, 0.508], [3.099, 8.521, 2.566], [1.235, 7.601, 6.893], [5.977, 0.558, 6.068], [7.07, 5.514, 3.635], [9.576, 4.612, 5.092], [6.654, 8.931, 8.706], [8.573, 9.508, 1.646], [5.745, 9.272, 1.407], [8.055, 4.66, 7.832]], "Mg": [[1.377, 9.498, 9.218], [6.093, 8.481, 4.038], [8.353, 1.97, 0.013], [3.278, 5.506, 3.764], [5.78, 3.71, 1.834], [5.274, 3.245, 7.926], [2.606, 4.447, 1.079], [0.748, 6.463, 3.452], [1.244, 1.258, 2.144], [8.057, 7.354, 6.087], [5.118, 6.515, 1.278], [4.003, 8.721, 8.239], [2.137, 1.209, 7.019], [9.253, 9.669, 5.018], [2.552, 3.965, 6.031], [5.446, 5.849, 6.315], [8.136, 2.388, 3.404], [8.67, 4.972, 1.483]], "O": [[4.36, 6.883, 7.527], [2.88, 6.021, 9.527], [2.965, 1.951, 5.445], [1.489, 4.772, 4.512], [1.154, 3.084, 7.083], [4.635, 2.248, 3.515], [5.514, 8.092, 0.039], [7.332, 9.349, 5.456], [7.256, 0.296, 0.216], [8.416, 2.862, 7.934], [0.053, 0.818, 6.721], [5.568, 9.719, 7.636], [6.379, 4.766, 7.582], [5.794, 2.294, 6.176], [8.987, 7.821, 1.163], [9.332, 0.73, 3.164], [8.822, 5.423, 6.448], [0.152, 7.85, 5.517], [4.154, 4.978, 2.102], [4.337, 4.67, 5.168], [7.962, 3.077, 1.564], [0.083, 0.738, 0.598], [0.658, 7.522, 8.714], [8.826, 5.399, 3.658], [9.002, 2.905, 5.238], [4.731, 0.011, 4.893], [2.46, 7.241, 3.513], [2.246, 8.956, 7.354], [6.678, 3.802, 3.876], [2.485, 2.51, 1.224], [7.767, 7.819, 8.009], [6.55, 6.684, 4.854], [8.586, 5.418, 9.308], [0.969, 5.608, 1.552], [2.629, 0.361, 3.312], [4.396, 0.609, 1.271], [3.624, 4.242, 7.732], [2.006, 6.033, 6.924], [3.034, 1.07, 8.838], [2.234, 8.45, 1.002], [7.048, 9.353, 2.585], [4.93, 2.864, 0.116], [4.81, 8.08, 2.516], [6.763, 5.658, 1.926]], "Si": [[3.242, 5.784, 7.945], [9.483, 2.395, 6.753], [3.705, 1.141, 4.263], [3.727, 1.79, 0.413]]}}, "run_times": ["a learned potential's quench at 7 K/ps in LAMMPS, 4 melts to a run, 4 runs (397 to 401 atoms): 6,391 to 6,519 s each on 4 vCPUs (AMD EPYC).", "a learned potential's quench of 6 small cells in LAMMPS (80 atoms): 380 s on 4 vCPUs (AMD EPYC).", "r²SCAN relaxation, 6 runs (77 to 82 atoms): 17 to 39 s each on 16 vCPUs (Intel Xeon).", "r²SCAN single point, 6 runs (77 to 82 atoms): 7 to 8 s each on 16 vCPUs (Intel Xeon).", "HSE06 single point, 6 runs (77 to 82 atoms): 17 to 25 s each on 16 vCPUs (Intel Xeon)."]}